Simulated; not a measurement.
{"series": "Wet etching by HO₂⁻, as an oxidant, with 6 further water molecules: Ge(SiH₃)–SiH₃, with H or OH on the centre", "what_changes": "the number of OH groups on the centre", "about": "These values are gathered from the members' own records, and the series may have further members that aren't given here. A pair of members is compared in the methods that have both. The methods disagree on it if two put it in opposite orders, each by more than any stated margin, and it's otherwise too close to tell if one is within that margin. Signs are counted likewise. A percentage is null where the mean size is within the margin. Agreement between methods doesn't show that they're right.", "quantities": [{"quantity": "the free-energy barrier at 25 °C, in kJ/mol, as the largest rise from the separate reactants, their complex or an intermediate", "methods_and_checks": ["Each cluster is a free molecule, whose name gives the bond that breaks after a dash, or as atoms 1 and 2 of its SMILES, and one step's rate isn't a film's etch rate. The functionals' values are def2-TZVPD single points by PySCF 2.15.1, in SMD water unless another continuum is named, on B3LYP-D4's structures, which a learned potential proposed, and with B3LYP-D4's vibrations. Any CCSD(T) is Psi4 1.11's DLPNO, with MP2's correction to the basis limit and ωB97M-V's solvation. The separate reactants are the cluster alone, and the etchant with its waters, each at 1 mol/L but for water, which is pure. Every method's barrier is along the path whose top is the lowest found by ωB97M-V, though it may start from a minimum beside that path, and every method's highest free energy is on that same path, which needn't be the lowest by the other methods. These calculations missed their check against measurements. ωB97M-V's barriers are 13 kJ/mol (17%) off on average for molecules in water, and order 49 of 53 clearly different pairs rightly, but its differences are about as far off as the measured ones are large. Against films' etch rates it's 27 kJ/mol (30%) off for Si, Ge and their compounds, and 44 (54%) too low for metals' oxides. It orders only 24 of 35 clear pairs of films rightly, and wrongly makes nitride faster than silica in dilute HF, and Ge slower than Si in H₂O₂.", "In our oxidations by peroxides, ωB97M-V is on average 14 kJ/mol (about 12% of the barrier) above CCSD(T) at 100 highest saddles whose O–O is over 1.7 Å, by up to 49, but on average level with it at 292 shorter ones. So a barrier with a long O–O is probably too high, and its choice between two mechanisms with unlike O–O lengths is unreliable.", "The products' complex is the lowest oxidised form that was found, which may lie further steps beyond the last saddle."], "members": [{"member": "GeH₂(SiH₃)–SiH₃", "note": "Oxidation in several steps.", "ωB97M-V": 64.6, "PBE0-D3(BJ)": 52.5, "r²SCAN-D4": 42.8, "LC-ωPBE-D3(BJ)": 93.7, "ωB97M-V in C-PCM": 50.8}, {"member": "Ge(SiH₃)(OH)₂–SiH₃", "note": "Oxidation in several steps.", "ωB97M-V": 32.3, "PBE0-D3(BJ)": 27.4, "r²SCAN-D4": 23.5, "LC-ωPBE-D3(BJ)": 54.0, "ωB97M-V in C-PCM": 10.9}], "agreement": {"margin": 4.0, "all methods": {"on_each_member's_sign": {"agree": 2, "disagree": 0}, "on_each_pair's_order": {"agree": 1, "disagree": 0}}, "PBE0-D3(BJ) against ωB97M-V": {"on_each_member's_sign": {"agree": 2, "disagree": 0}, "on_each_pair's_order": {"agree": 1, "disagree": 0}, "mean_difference": -8.5, "mean_absolute_difference_as_percent_of_the_mean_size": 17.5, "mean_absolute_difference_in_changes_between_members_as_percent_of_their_mean_size": 22.3}, "r²SCAN-D4 against ωB97M-V": {"on_each_member's_sign": {"agree": 2, "disagree": 0}, "on_each_pair's_order": {"agree": 1, "disagree": 0}, "mean_difference": -15.3, "mean_absolute_difference_as_percent_of_the_mean_size": 31.6, "mean_absolute_difference_in_changes_between_members_as_percent_of_their_mean_size": 40.2}, "LC-ωPBE-D3(BJ) against ωB97M-V": {"on_each_member's_sign": {"agree": 2, "disagree": 0}, "on_each_pair's_order": {"agree": 1, "disagree": 0}, "mean_difference": 25.4, "mean_absolute_difference_as_percent_of_the_mean_size": 52.4, "mean_absolute_difference_in_changes_between_members_as_percent_of_their_mean_size": 22.9}, "ωB97M-V in C-PCM against ωB97M-V": {"on_each_member's_sign": {"agree": 2, "disagree": 0}, "on_each_pair's_order": {"agree": 1, "disagree": 0}, "mean_difference": -17.6, "mean_absolute_difference_as_percent_of_the_mean_size": 36.3, "mean_absolute_difference_in_changes_between_members_as_percent_of_their_mean_size": 23.5}}}, {"quantity": "the path's highest free energy above the separate reactants at 25 °C, in kJ/mol", "methods_and_checks": ["Each cluster is a free molecule, whose name gives the bond that breaks after a dash, or as atoms 1 and 2 of its SMILES, and one step's rate isn't a film's etch rate. The functionals' values are def2-TZVPD single points by PySCF 2.15.1, in SMD water unless another continuum is named, on B3LYP-D4's structures, which a learned potential proposed, and with B3LYP-D4's vibrations. Any CCSD(T) is Psi4 1.11's DLPNO, with MP2's correction to the basis limit and ωB97M-V's solvation. The separate reactants are the cluster alone, and the etchant with its waters, each at 1 mol/L but for water, which is pure. Every method's barrier is along the path whose top is the lowest found by ωB97M-V, though it may start from a minimum beside that path, and every method's highest free energy is on that same path, which needn't be the lowest by the other methods. These calculations missed their check against measurements. ωB97M-V's barriers are 13 kJ/mol (17%) off on average for molecules in water, and order 49 of 53 clearly different pairs rightly, but its differences are about as far off as the measured ones are large. Against films' etch rates it's 27 kJ/mol (30%) off for Si, Ge and their compounds, and 44 (54%) too low for metals' oxides. It orders only 24 of 35 clear pairs of films rightly, and wrongly makes nitride faster than silica in dilute HF, and Ge slower than Si in H₂O₂.", "In our oxidations by peroxides, ωB97M-V is on average 14 kJ/mol (about 12% of the barrier) above CCSD(T) at 100 highest saddles whose O–O is over 1.7 Å, by up to 49, but on average level with it at 292 shorter ones. So a barrier with a long O–O is probably too high, and its choice between two mechanisms with unlike O–O lengths is unreliable.", "The products' complex is the lowest oxidised form that was found, which may lie further steps beyond the last saddle."], "members": [{"member": "GeH₂(SiH₃)–SiH₃", "ωB97M-V": 64.6, "PBE0-D3(BJ)": 52.5, "r²SCAN-D4": 42.8, "LC-ωPBE-D3(BJ)": 93.7, "ωB97M-V in C-PCM": 50.8}, {"member": "Ge(SiH₃)(OH)₂–SiH₃", "ωB97M-V": 32.3, "PBE0-D3(BJ)": 27.4, "r²SCAN-D4": 23.5, "LC-ωPBE-D3(BJ)": 54.0, "ωB97M-V in C-PCM": 10.9}], "agreement": {"margin": 4.0, "all methods": {"on_each_member's_sign": {"agree": 2, "disagree": 0}, "on_each_pair's_order": {"agree": 1, "disagree": 0}}, "PBE0-D3(BJ) against ωB97M-V": {"on_each_member's_sign": {"agree": 2, "disagree": 0}, "on_each_pair's_order": {"agree": 1, "disagree": 0}, "mean_difference": -8.5, "mean_absolute_difference_as_percent_of_the_mean_size": 17.5, "mean_absolute_difference_in_changes_between_members_as_percent_of_their_mean_size": 22.3}, "r²SCAN-D4 against ωB97M-V": {"on_each_member's_sign": {"agree": 2, "disagree": 0}, "on_each_pair's_order": {"agree": 1, "disagree": 0}, "mean_difference": -15.3, "mean_absolute_difference_as_percent_of_the_mean_size": 31.6, "mean_absolute_difference_in_changes_between_members_as_percent_of_their_mean_size": 40.2}, "LC-ωPBE-D3(BJ) against ωB97M-V": {"on_each_member's_sign": {"agree": 2, "disagree": 0}, "on_each_pair's_order": {"agree": 1, "disagree": 0}, "mean_difference": 25.4, "mean_absolute_difference_as_percent_of_the_mean_size": 52.4, "mean_absolute_difference_in_changes_between_members_as_percent_of_their_mean_size": 22.9}, "ωB97M-V in C-PCM against ωB97M-V": {"on_each_member's_sign": {"agree": 2, "disagree": 0}, "on_each_pair's_order": {"agree": 1, "disagree": 0}, "mean_difference": -17.6, "mean_absolute_difference_as_percent_of_the_mean_size": 36.3, "mean_absolute_difference_in_changes_between_members_as_percent_of_their_mean_size": 23.5}}}]}